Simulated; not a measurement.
{"series": "Pairs of F on a site of O with a defect on a site of O in monoclinic HfO2, at the charge -1", "what_changes": "the partner", "about": "These values are gathered from the members' own records, and the series may have further members that aren't given here. A pair of members is compared in the methods that have both. The methods disagree on it if two put it in opposite orders, each by more than any stated margin, and it's otherwise too close to tell if one is within that margin. Signs are counted likewise. A percentage is null where the mean size is within the margin. Agreement between methods doesn't show that they're right.", "quantities": [{"quantity": "the relaxation volume with the Fermi level tied to the valence band's edge, in Å³", "methods_and_checks": ["Plane-wave PAW DFT, from supercells' stresses, with each method on its own lattice. Against measurements, and as a share of their mean size, HSE06 missed the volumes of 12 dopants in Si, Ge, GaAs and diamond by 20% on average, the pressure shifts of 16 levels in Si, Ge, GaAs and InP by 19%, and the traceless dipoles of 6 defects in Si and diamond by 26%, with every clear sign right. Most of those levels' shifts are largely the band's own. No other host was checked, and so no oxide or nitride."], "members": [{"member": "C on a site of O", "HSE06": 6.9, "DD-r²SCAN": 8.8, "r²SCAN": 8.3}, {"member": "F on a site of O", "HSE06": -1.2, "DD-r²SCAN": -0.9, "r²SCAN": -0.8}, {"member": "N on a site of O", "HSE06": 4.1, "DD-r²SCAN": 6.0, "r²SCAN": 5.1}, {"member": "S on a site of O", "HSE06": 12.3, "DD-r²SCAN": 15.4, "r²SCAN": 15.5}, {"member": "a vacancy of O", "HSE06": 0.8, "DD-r²SCAN": 1.7, "r²SCAN": 1.4}], "agreement": {"margin": 0.7, "all methods": {"on_each_member's_sign": {"agree": 5, "disagree": 0}, "on_each_pair's_order": {"agree": 10, "disagree": 0}}, "DD-r²SCAN against HSE06": {"on_each_member's_sign": {"agree": 5, "disagree": 0}, "on_each_pair's_order": {"agree": 10, "disagree": 0}, "mean_difference": 1.62, "mean_absolute_difference_as_percent_of_the_mean_size": 32.0, "mean_absolute_difference_in_changes_between_members_as_percent_of_their_mean_size": 19.9}, "r²SCAN against HSE06": {"on_each_member's_sign": {"agree": 5, "disagree": 0}, "on_each_pair's_order": {"agree": 10, "disagree": 0}, "mean_difference": 1.32, "mean_absolute_difference_as_percent_of_the_mean_size": 26.1, "mean_absolute_difference_in_changes_between_members_as_percent_of_their_mean_size": 19.3}}}]}